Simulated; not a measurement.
{"property": "energy of slip along a plane", "host": "ZnO", "host_structure": "wurtzite", "slip": "slip by 1/3[-1 2 -1 0] on (1 0 -1 0)", "condition": "−3% of normal strain", "series": ["The slip by 1/3[-1 2 -1 0] on (1 0 -1 0) in wurtzite ZnO, by normal strain"], "definition": "It's the generalised stacking-fault energy: the excess over the perfect crystal, for each unit of area, as the crystal above a plane slips on that below. Its highest value is the unstable fault energy, and isn't a dislocation's Peierls barrier. On the straight path the atoms and the cell relax only along the normal. Its second half mirrors its first. No atom relaxes along the vector, and the plane keeps its smallest cell, so a lower route may exist. Where the plane has unlike gaps between its layers of atoms, the curve is for one of them, which the structure shows. The strain lies along the normal, with the plane's lattice held. Every functional's energy is at r²SCAN's constant normal stress, and counts the work done against that, which is most of the strain's effect, so their agreement on it says little.", "method": "r²SCAN, with plane waves and PAW, in a leaning periodic cell of 32 atoms with no vacuum, and one slip plane in its 22 Å. The learned potential PET-MAD mapped 121 shifts, up to 1.1 Å to either side of the straight path, in the unstrained neutral crystal. It found no route over 4% lower, and r²SCAN's top fell by under 2% when it was shaken and freed sideways. The plane waves faded out smoothly about a cutoff of 540 eV, with Gaussian smearing of 0.05 eV, and energies are taken to zero width. It was relaxed on 8×5×1 k-points, and its energy is on 14×9×1. The DFT code's search for lower electronic states ran on each final structure, and included magnetic ones. HSE06, PBEsol and LDA repeated the highest points as single points on r²SCAN's structures, at 510, 510 and 510 eV. The structures were scaled by 0.999 for PBEsol and 0.986 for LDA, which brings the pure host to that functional's own volume. HSE06 took the coarser mesh, and its energies add r²SCAN's change from that to the finer one. There is no spin–orbit coupling, and no vibration or temperature. Neighbours are listed out to 2.40 Å, or to 1.22 times the nearest one's distance if that is more.", "known_errors": "The energy of slip hasn't been checked against measurements. Cells half as long again moved six curves' tops by 0.3% on average. A search on a wider grid, with about four times the points, found no lower unbroken path for any of 20 curves drawn at random. The effect of strain or of carriers hasn't been checked against measurements.", "geometry_r2SCAN": {"vector_in_the_printed_cells_ang": [-3.236, 0.0, 0.0], "its_length_ang": 3.236, "gap_between_the_atomic_planes_ang": 1.833}, "straight_path": {"highest_energy_mJ_per_m2": {"r2SCAN": 1191, "HSE06": 1256, "PBEsol": 1124, "LDA": 1182}, "agreement": "The methods agree on the sign. They span 132, or 11% of their mean size.", "its_share_of_the_vector": 0.5, "steepest_slope_r2SCAN_GPa": 12.61, "curve_r2SCAN": {"share_of_the_vector": [0.083, 0.167, 0.25, 0.333, 0.417, 0.5], "energy_mJ_per_m2": [47.5, 195, 449, 779, 1074, 1191], "restoring_stress_GPa": [3.56, 7.46, 11.24, 12.52, 8.33, 0.0], "expansion_along_the_normal_ang": [0.0, 0.0, 0.0, 0.02, 0.05, 0.07], "gap_on_the_mesh_eV": [1.65, 1.62, 1.58, 1.53, 1.46, 1.44], "shortest_distance_across_the_plane_ang": ["Zn–O 1.96", "O–Zn 1.98", "Zn–O 2.04", "O–Zn 2.14", "O–Zn 2.30", "O–Zn 2.48"]}, "at_the_highest_point_r2SCAN": {"on_the_coarser_mesh_mJ_per_m2": 1191, "nearest_inequivalent_atoms": [{"element": "Zn", "height_ang": -3.68, "neighbours_ang": "1 O at 1.942, 2 O at 1.951, 1 O at 1.958", "bader_charge_e": 1.29}, {"element": "O", "height_ang": -3.65, "neighbours_ang": "3 Zn at 1.953, 1 Zn at 1.958", "bader_charge_e": -1.29}, {"element": "O", "height_ang": -1.85, "neighbours_ang": "1 Zn at 1.942, 1 Zn at 1.958, 2 Zn at 1.979", "bader_charge_e": -1.27}, {"element": "Zn", "height_ang": -1.82, "neighbours_ang": "1 O at 1.950, 1 O at 1.958, 2 O at 1.992", "bader_charge_e": 1.27}, {"element": "Zn", "height_ang": -0.91, "neighbours_ang": "1 O at 1.958, 2 O at 1.979", "bader_charge_e": 1.29}, {"element": "O", "height_ang": -0.85, "neighbours_ang": "1 Zn at 1.958, 2 Zn at 1.992", "bader_charge_e": -1.28}], "cell_ang": [[3.236, 0.0, 0.0], [0.0, 5.212, 0.0], [-1.618, 0.0, 21.81]], "atoms_ang": ["Zn 0.000 5.208 0.891", "O 0.000 3.251 0.886", "O 1.618 0.645 1.767", "Zn 1.618 2.602 1.761", "Zn 1.618 5.208 3.611", "O 1.618 3.251 3.603", "O 0.000 0.645 4.490", "Zn 0.000 2.602 4.477", "Zn 0.000 5.208 6.334", "O 0.000 3.251 6.316", "O 1.618 0.645 7.218", "Zn 1.618 2.602 7.192", "Zn 1.618 5.208 9.057", "O 1.618 3.251 9.022", "O 0.000 0.645 10.021", "Zn 0.000 2.602 9.961", "Zn 1.618 5.208 11.784", "O 1.618 3.251 11.723", "O 0.000 0.645 12.722", "Zn 0.000 2.602 12.687", "Zn 0.000 5.208 14.552", "O 0.000 3.251 14.526", "O 1.618 0.645 15.428", "Zn 1.618 2.602 15.410", "Zn 1.618 5.208 17.267", "O 1.618 3.251 17.255", "O 0.000 0.645 18.142", "Zn 0.000 2.602 18.133", "Zn 0.000 5.208 19.983", "O 0.000 3.251 19.977", "O 1.618 0.645 20.858", "Zn 1.618 2.602 20.854"]}}, "perfect_crystal_r2SCAN": {"space_group": "P6_3mc (186)", "unstrained_cell_to_which_the_indices_refer": {"a_ang": 3.236, "b_ang": 3.236, "c_ang": 5.212, "alpha": 90.0, "beta": 90.0, "gamma": 120.0}, "bulk_modulus_at_fixed_shape_and_sites_GPa": 150, "unstrained_gap_eV": 1.26, "stress_xx_yy_zz_GPa_tension_positive": [-4.3, -3.7, -6.4], "atoms": [{"element": "Zn", "neighbours_ang": "3 O at 1.952, 1 O at 1.957", "bader_charge_e": 1.29}, {"element": "O", "neighbours_ang": "3 Zn at 1.952, 1 Zn at 1.957", "bader_charge_e": -1.29}]}, "run_times": ["r²SCAN relaxation of the perfect crystal, in the DFT code (4 atoms): 13 s on 8 vCPUs (AMD EPYC).", "a search of paths of slip on the learned potential PET-MAD (20 atoms): 27 s on 16 vCPUs (AMD EPYC).", "r²SCAN single points of the perfect crystal, in the DFT code (32 atoms): 163 s on 8 vCPUs (Intel Xeon).", "r²SCAN relaxations and single points along a slip, in the DFT code, 7 runs (32 atoms): 84 to 348 s each on 16 vCPUs (AMD EPYC, Intel Xeon, Intel Xeon 6975P-C).", "HSE06 single points on r²SCAN's structures, in the DFT code (32 atoms): 520 s on 16 vCPUs (Intel Xeon).", "PBEsol search for the perfect crystal's volume, in the DFT code (4 atoms): 4 s on 8 vCPUs (AMD EPYC).", "PBEsol single points on r²SCAN's structures, in the DFT code (32 atoms): 171 s on 16 vCPUs (AMD EPYC 9755).", "LDA search for the perfect crystal's volume, in the DFT code (4 atoms): 6 s on 8 vCPUs (AMD EPYC).", "LDA single points on r²SCAN's structures, in the DFT code (32 atoms): 72 s on 16 vCPUs (AMD EPYC 9755)."]}